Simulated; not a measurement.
{"formula": "Cd5PoS4", "space_group": "I-4m2", "property": "band gap", "method": {"name": "HSE06, without phonons or spin–orbit coupling, but for the values that name the coupling", "program": "dft", "known_error": "We have no test against measurement on compounds of Po or At, and in our tests on 56 of Tl, Pb or Bi, HSE06 without spin–orbit coupling missed the measured gap by 0.5 eV on average, and was usually too wide."}, "notes": ["The change that spin–orbit coupling makes to the gap is from HSE06 made self-consistent with it.", "The gap with the coupling is the one to compare with measurement.", "In our tests on 16 gaps under 4 eV, HSE06 with the coupling was 0.2 eV narrower than measured on average, and it can be 1 eV narrower in an ionic crystal.", "Coordinates of k are in the reciprocal axes of the conventional cell.", "The remaining notes are on the crystal's structure and ground state.", "Nearly all the compounds of Po from which the hull is built are copies of like elements' compounds, so a missing competing phase is likelier than usual."], "caution": "Some of these results are doubtful; see the notes after them.", "structure": {"cell": {"a": 4.279, "c": 29.746}, "sites": [["Cd", "2a", 0, 0, 0], ["Cd", "4e", 0, 0, 0.1867], ["Cd", "4e", 0, 0, 0.4072], ["Po", "2c", 0, 0.5, 0.25], ["S", "4f", 0, 0.5, 0.0464], ["S", "4f", 0, 0.5, 0.6395]], "relaxed_in": "r²SCAN+rVV10", "starting_structure": "a guess, made by putting other elements into another crystal's structure, with its cell estimated from like compounds, by learned potentials and a fit to DFT's volumes"}, "values": {"band_gap_eV": 0.56, "gap_type": "indirect", "valence_top_at": "zone-boundary point k = (0.5, 0, 0.5)", "conduction_bottom_at": "Γ", "least_direct_gap_eV": 0.74, "least_direct_gap_at": "Γ", "band_gap_with_spin_orbit_eV": 0.06, "gap_type_with_spin_orbit": "direct, or nearly so", "least_direct_gap_with_spin_orbit_eV": 0.06}, "ground_state": {"method": "r²SCAN+rVV10", "program": "dft", "energy_above_hull_meV_per_atom": 35, "band_gap_eV": 0.16, "band_gap_with_spin_orbit_eV": 0.0, "magnetic_order": "none"}, "notes_on_the_results": {"notes": ["In so narrow a gap the coupling may have inverted the bands, which this calculation doesn't check."]}, "run_times": {"this_property": ["HSE06 single point with band energies, 4 runs (10 atoms): from 44 s (81 k-points, bands at 2 k-points) to 75 s (81 k-points, bands at 3 k-points) on 16 vCPUs (Intel Xeon), summing to 3.5 min.", "HSE06+SOC single point with band energies, 3 runs (10 atoms, 49 k-points): from 6.2 min (bands at 2 k-points) to 8.9 min (bands at 3 k-points) on 32 vCPUs (Intel Xeon), summing to 23 min.", "Together these used 13 vCPU-hours."]}}